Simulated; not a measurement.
{"property": "cleavage with guests", "host": "Ru", "host_structure": "hcp", "plane": "(0 0 0 1)", "guest": "Be on Ru sites", "coverage": "3.95 per nm², which is 1 in 4 of the plane's own cells", "series": ["The cleavage of hcp Ru on (0 0 0 1), with guests on Ru sites, 1 in 4 cells", "The cleavage of hcp Ru on (0 0 0 1), with Be on Ru sites"], "definition": "The guests lie in an ordered sheet at the cut. The work of separation is the energy to part the crystal at a cut, per unit area, and so is the sum of the two new faces' energies. The rigid one moves the two sides apart with no atom relaxed, and the traction is its slope with the opening. The relaxed work's change for each guest is the guest's energy on the new face less that in the crystal, which is the segregation energy in Rice and Wang's theory of embrittlement. A negative one weakens the crystal. The number of guests is fixed, as in a fast fracture, and every cell is neutral. The relaxed work takes them from their lowest form in the crystal to their lowest on a face, and the rigid one parts the crystal as it has relaxed around them. The rigid values are those of one cut. The cut one layer further along, or one that leaves the guests on the other half, can be weaker. Other defects of the same atoms in the crystal, such as an interstitial guest beside a vacancy, weren't searched, and may be lower. The z axis is the plane's normal, so a slab's upper face is (0 0 0 1).", "method": "r²SCAN in VASP 6.6.1 (a patched build), on 32 sites that are 17.0 Å thick, in a cell of 5.41 × 5.41 Å at 60°, with about 12.5 Å of vacuum once they're apart. The learned potential PET-MAD ranked the plane's cuts, of which r²SCAN's lowest was taken, and searched the clean faces for a reconstruction in this cell. It then relaxed the guest from the faces' outermost Ru sites, and from each sort of Ru site in the crystal, in 22 relaxations. r²SCAN relaxed the lowest forms, and every value and structure here is DFT's. In the crystal the plane's lattice and the cell's lean were held, and its height relaxed on the coarser mesh, so the traction at no opening isn't quite zero. The guest was given no moment of its own in its relaxations. In the guest's relaxations, the host's own atoms were given moments only on a face whose clean form has some. Proposed forms in which a layer peels off, or a whole dense plane of a clean face slides onto other sites, were left out, since in a metastable crystal they begin another phase. The slab's middle, with 8 of its atoms, was held as in the crystal. The rest was relaxed on 25 k-points, and the energy is on 75 k-points, with Methfessel–Paxton smearing of 0.16 eV and, where its faces differ, a dipole correction. A relaxation had that only if the slab has a gap and its two vacuum levels differ by over 1 eV. The closed cell has the same points in the plane, and its cut was opened by lengthening its third vector, with fewer points along that as it opens, which can move the curve's tail by up to 3% of the work. All values are from plane waves to 600 eV and the PAW datasets Ru_sv_GW and Be. Stresses were corrected for the basis's Pulay stress. Moments, parallel on each face, were tried on any d elements among the atoms that lose bonds. A magnetic state is given if it's over 4 meV lower, so where moments are just setting in, a traction can be too high by a few per cent of the peak. PBEsol, RPBE and r²SCAN+rVV10 repeated the key energies, and the traction at r²SCAN's peak, as single points on its structures, strained to their own lattices, but for r²SCAN+rVV10, which is on r²SCAN's. The other functionals had the starting moments of r²SCAN's magnetic states, and tried no others. Bader's charges are from critic2. Neighbours are listed out to 3.22 Å, or to 1.22 times the nearest one's distance if that is more, and gaps are those on the k-mesh. There is no spin–orbit coupling, zero-point motion or temperature.", "known_errors": "On the cases calculated so far, the main method missed its check against published measurements, most of them taken from abstracts or at second hand: against solutes' measured enthalpies of segregation to elements' surfaces, the sign was right in 63 of 69. The size was off by 85% (0.33 eV) at the median of 30, and typically 1.7 times the measured one, and the order was right in 87% of the pairs whose measurements differ by over 30%. In a few tests, a finer k-mesh, a thicker slab or single points in a second code, our DFT code, moved a guest's change in the relaxed work by about 0.01 eV, or under 1% of its cell's work. A harder search of 9 random cases moved none by over 0.01 eV. Those forms are included, but a face, or a guest on a site, may have a lower one too. The changes in the rigid work and the traction depend far more on the guest's form, and on how it lies to the cut: with N in AlN, two equally low forms give the first as 0.0 and −1.0 eV. ", "change_in_the_relaxed_work_eV_per_guest": {"r2SCAN": -0.8, "PBEsol": -0.84, "RPBE": -0.69, "r2SCAN+rVV10": -0.87}, "agreement_on_that_change": "The methods agree on the sign. They span 0.18 eV, or 23% of their mean size.", "change_in_the_relaxed_work_percent": {"r2SCAN": -8.8, "PBEsol": -8.7, "RPBE": -8.8, "r2SCAN+rVV10": -8.5}, "change_in_the_rigid_work_eV_per_guest": {"r2SCAN": -0.86, "PBEsol": -0.89, "RPBE": -0.73, "r2SCAN+rVV10": -0.96}, "change_in_the_peak_traction_percent": {"r2SCAN": -8.6, "PBEsol": -9.1, "RPBE": -8.6, "r2SCAN+rVV10": -8.7}, "agreement_on_the_traction's_change": "The methods agree on the sign. They span 0.5 percentage points, or 6% of their mean size.", "relaxed_work_of_separation_J_per_m2": {"with_guests": {"r2SCAN": 5.23, "PBEsol": 5.59, "RPBE": 4.44, "r2SCAN+rVV10": 5.98}, "clean": {"r2SCAN": 5.74, "PBEsol": 6.12, "RPBE": 4.87, "r2SCAN+rVV10": 6.53}}, "peak_traction_GPa": {"with_guests": {"r2SCAN": 36.2, "PBEsol": 38.3, "RPBE": 31.9, "r2SCAN+rVV10": 38.4}, "clean": {"r2SCAN": 39.6, "PBEsol": 42.1, "RPBE": 34.9, "r2SCAN+rVV10": 42.0}}, "cut": {"bonds_broken_in_the_cell": "12 Ru–Ru of 2.64 Å", "outermost_atoms": "4 Ru on both faces", "gap_between_its_atomic_planes_ang": 2.13}, "perfect_crystal_r2SCAN": {"space_group": "P6_3/mmc (194)", "conventional_cell_to_which_the_indices_refer": {"a_ang": 2.704, "c_ang": 4.26, "gamma": 120.0}, "atoms": [{"element": "Ru", "neighbours_ang": "6 Ru at 2.641, 6 Ru at 2.704", "bader_charge_e": 0.0}]}, "guest_in_the_crystal_r2SCAN": {"distance_from_the_cut's_middle_ang": 1.05, "neighbours_ang": "6 Ru at 2.608, 6 Ru at 2.704", "bader_charge_e": 1.46, "expansion_along_the_normal_on_the_coarser_mesh_ang": -0.11, "that_on_the_finer_mesh_estimated_from_its_remaining_stress_ang": -0.06, "starts_on_the_coarser_mesh": [{"start": "one of the search's", "ended": "as the one given"}], "structure": {"cell_ang": [[5.408, 0.0, 0.0], [2.704, 4.684, 0.0], [0.0, 0.0, 16.935]], "atoms_ang": ["Ru -1.352 -0.759 1.047", "Ru -1.352 0.781 3.156", "Ru -1.352 -0.776 5.290", "Ru -1.352 0.781 7.409", "Ru -1.352 -0.776 9.529", "Ru -1.352 0.781 11.662", "Ru -1.352 -0.759 13.771", "Ru -0.019 1.550 1.047", "Ru -0.002 3.124 3.166", "Ru -0.004 1.559 5.290", "Ru 0.000 3.122 7.409", "Ru -0.004 1.559 9.529", "Ru -0.002 3.124 11.652", "Ru -0.019 1.550 13.771", "Ru -0.016 3.132 15.877", "Ru 1.352 -0.781 1.037", "Ru 1.352 0.778 3.166", "Ru 1.352 -0.781 5.272", "Ru 1.352 0.781 7.409", "Ru 1.352 -0.781 9.546", "Ru 1.352 0.778 11.652", "Ru 1.352 -0.781 13.781", "Ru 1.352 0.763 15.877", "Ru 2.723 1.550 1.047", "Ru 2.706 3.124 3.166", "Ru 2.708 1.559 5.290", "Ru 2.704 3.122 7.409", "Ru 2.708 1.559 9.529", "Ru 2.706 3.124 11.652", "Ru 2.723 1.550 13.771", "Ru 2.720 3.132 15.877", "Be -1.352 0.781 15.877"]}}, "guest_on_a_face_r2SCAN": {"face": "upper", "height_over_the_host's_outermost_atom_ang": -0.11, "neighbours_ang": "3 Ru at 2.486, 6 Ru at 2.707", "bader_charge_e": 1.3, "work_function_eV": {"upper_face": 4.77, "lower_face": 5.0}, "starts_on_the_coarser_mesh": [{"start": "one of the search's", "ended": "as the one given"}], "structure": {"cell_ang": [[5.408, 0.0, 0.0], [2.704, 4.684, 0.0], [0.0, 0.0, 27.4]], "atoms_ang": ["Ru -1.352 -0.783 6.335", "Ru -1.352 0.780 8.387", "Ru -1.352 -0.782 10.514", "Ru -1.352 0.780 12.641", "Ru -1.352 -0.781 14.771", "Ru -1.352 0.780 16.905", "Ru -1.352 -0.768 19.006", "Ru 0.002 1.562 6.335", "Ru -0.001 3.123 8.376", "Ru 0.002 1.562 10.514", "Ru 0.001 3.122 12.641", "Ru 0.001 1.561 14.771", "Ru -0.006 3.126 16.885", "Ru -0.010 1.555 19.006", "Ru 0.009 3.117 21.063", "Ru 1.353 -0.781 6.339", "Ru 1.353 0.779 8.376", "Ru 1.353 -0.781 10.518", "Ru 1.353 0.780 12.641", "Ru 1.353 -0.781 14.771", "Ru 1.353 0.772 16.885", "Ru 1.353 -0.781 19.026", "Ru 1.353 0.790 21.063", "Ru 2.703 1.562 6.335", "Ru 2.706 3.123 8.376", "Ru 2.704 1.562 10.514", "Ru 2.705 3.122 12.641", "Ru 2.705 1.561 14.771", "Ru 2.712 3.126 16.885", "Ru 2.716 1.555 19.006", "Ru 2.696 3.117 21.063", "Be -1.352 0.780 20.951"]}}, "clean_slab_r2SCAN": {"work_function_eV": 4.99, "largest_move_from_the_crystal's_sites_ang": 0.09}, "rigid_opening_with_guests_r2SCAN": {"columns": ["opening_ang", "energy_J_per_m2", "traction_GPa"], "rows": ["0 | 0.0 | -0.31", "0.25 | 0.443 | 30.0", "0.45 | 1.116 | 35.9", "0.52 | 1.367 | 36.2", "0.65 | 1.833 | 35.4", "0.9 | 2.666 | 31.0", "1.4 | 3.912 | 19.3", "2.2 | 4.896 | 7.15", "apart | 5.371 | –"]}, "rigid_opening_clean_r2SCAN": {"columns": ["opening_ang", "energy_J_per_m2", "traction_GPa"], "rows": ["0 | 0.0 | 0.15", "0.25 | 0.514 | 33.9", "0.45 | 1.261 | 39.5", "0.5 | 1.456 | 39.6", "0.65 | 2.04 | 38.6", "0.9 | 2.95 | 34.0", "1.4 | 4.334 | 21.6", "2.2 | 5.421 | 7.57", "apart | 5.916 | –"]}, "run_times": ["r²SCAN relaxation of the crystal, in VASP (2 atoms): 491 s on 16 vCPUs (AMD EPYC).", "a search of cuts and their faces on the learned potential PET-MAD (8 atoms): 147 s on 16 vCPUs (AMD EPYC).", "r²SCAN relaxation of a slab, in VASP (8 atoms): 353 s on 16 vCPUs (AMD EPYC).", "r²SCAN trial of moments, in VASP (8 atoms): 485 s on 16 vCPUs (AMD EPYC).", "r²SCAN relaxation of a slab, from a shake, in VASP (8 atoms): 817 s on 16 vCPUs (AMD EPYC).", "a search of faces in a wider cell on the learned potential PET-MAD (32 atoms): 318 s on 16 vCPUs (AMD EPYC).", "r²SCAN relaxation of a slab, in VASP, 2 runs (32 atoms): 569 to 1,434 s each on 32 vCPUs (AMD EPYC).", "r²SCAN trial of moments, in VASP (32 atoms): 3,075 s on 32 vCPUs (AMD EPYC).", "r²SCAN relaxation of a slab, from a shake, in VASP (32 atoms): 7,187 s on 32 vCPUs (AMD EPYC).", "a search of a guest's sites on the learned potential PET-MAD (32 atoms): 93 s on 16 vCPUs (AMD EPYC).", "r²SCAN single point of the closed cell, in VASP, 3 runs (32 atoms): 388 to 937 s each on 32 vCPUs (AMD EPYC, Intel Xeon).", "r²SCAN single point of a slab, in VASP, 4 runs (32 atoms): 1,075 to 3,123 s each on 32 vCPUs (AMD EPYC, Intel Xeon).", "r²SCAN single point of a partly opened cut, in VASP, 14 runs (32 atoms): 675 to 1,176 s each on 32 vCPUs (AMD EPYC, Intel Xeon).", "PBEsol relaxation of the crystal, in VASP (2 atoms): 73 s on 16 vCPUs (AMD EPYC).", "PBEsol single point of the closed cell, in VASP, 2 runs (32 atoms): 603 to 764 s each on 32 vCPUs (AMD EPYC).", "PBEsol single point of a slab, in VASP, 4 runs (32 atoms): 513 to 646 s each on 32 vCPUs (AMD EPYC, Intel Xeon).", "PBEsol single point of a partly opened cut, in VASP, 2 runs (32 atoms): 538 to 635 s each on 32 vCPUs (AMD EPYC).", "RPBE relaxation of the crystal, in VASP (2 atoms): 80 s on 16 vCPUs (AMD EPYC).", "RPBE single point of the closed cell, in VASP, 2 runs (32 atoms): 357 to 591 s each on 32 vCPUs (AMD EPYC, Intel Xeon).", "RPBE single point of a slab, in VASP, 4 runs (32 atoms): 513 to 956 s each on 32 vCPUs (AMD EPYC).", "RPBE single point of a partly opened cut, in VASP, 2 runs (32 atoms): 592 to 788 s each on 32 vCPUs (AMD EPYC).", "r²SCAN+rVV10 single point of the closed cell, in VASP, 2 runs (32 atoms): 766 to 1,143 s each on 32 vCPUs (AMD EPYC).", "r²SCAN+rVV10 single point of a slab, in VASP, 4 runs (32 atoms): 769 to 1,390 s each on 32 vCPUs (AMD EPYC).", "r²SCAN+rVV10 single point of a partly opened cut, in VASP, 2 runs (32 atoms): 838 to 1,291 s each on 32 vCPUs (AMD EPYC, Intel Xeon).", "r²SCAN relaxation of the crystal with its guest, in VASP (32 atoms): 1,194 s on 32 vCPUs (Intel Xeon)."]}